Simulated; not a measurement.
{"material": "amorphous Si₄₄Y₄₂La₁₄ oxynitride with 36% N", "family": "silicate, aluminate and oxynitride glasses", "design": {"Al": 0, "Mg": 0, "Sr": 0, "La": 14, "Y": 42, "Sc": 0, "Ta": 0, "Ti": 0, "nitrogen": 36}, "nominal_atomic_percent": {"Si": 17.9, "Y": 17.09, "La": 5.7, "O": 37.96, "N": 21.35}, "method": "One small cell of this glass, which a learned potential quenched from the melt. r²SCAN in the DFT code relaxed the atoms without spin, in a cell whose volume the potential had set, and HSE06 was run on the result. A gap lies between a cell's highest filled and lowest empty levels at Γ, so tail and defect states count. The formation energy is from the elements' crystals and O₂ and N₂ molecules, with no correction. The quench is many orders of magnitude faster than any real melt's, and the glass has no hydrogen or pores, so a deposited film may be denser or lighter. This composition may crystallise, unmix or lose nitrogen when it is really melted.", "check_against_measurements": "None of these values has been checked against measurements.", "atoms_in_the_cell": {"La": 4, "N": 17, "O": 30, "Si": 15, "Y": 13}, "shows_crystalline_order": false, "formation_energy_ev_per_atom": -2.659, "r2scan_gap_ev": 3.52, "hse06_gap_ev": 4.428, "relaxation": {"converged": true, "steps": 10, "energy_change_ev": -0.135, "largest_force_left_ev_per_angstrom": 0.029}, "structure_from_the_learned_potential": {"cubic_cell_side_angstrom": 10.253, "positions_angstrom": {"La": [[4.748, 8.67, 0.874], [2.741, 2.029, 6.141], [1.018, 9.603, 8.451], [0.55, 2.892, 10.154]], "N": [[4.736, 1.824, 7.842], [4.094, 6.108, 4.224], [0.984, 5.213, 1.8], [5.331, 6.779, 8.755], [2.456, 8.409, 2.061], [8.256, 3.04, 7.086], [9.856, 0.855, 5.852], [0.292, 8.46, 6.381], [3.975, 1.385, 0.39], [3.458, 7.152, 6.615], [8.881, 7.008, 2.811], [6.311, 0.295, 9.702], [5.631, 5.04, 6.537], [0.236, 9.387, 3.608], [7.094, 0.618, 6.897], [7.951, 5.655, 8.372], [9.476, 0.879, 8.697]], "O": [[0.808, 6.175, 4.282], [7.062, 8.042, 1.04], [2.139, 1.572, 8.575], [9.12, 4.469, 3.451], [8.546, 8.373, 8.824], [3.023, 8.105, 9.245], [6.372, 4.931, 3.536], [6.033, 1.403, 2.031], [7.642, 2.184, 4.153], [0.425, 6.925, 8.654], [9.242, 6.633, 0.345], [7.881, 8.645, 4.554], [2.832, 4.601, 5.978], [8.252, 9.939, 2.448], [4.684, 6.26, 1.603], [6.963, 7.28, 6.498], [4.171, 3.899, 2.557], [9.208, 2.273, 1.445], [0.317, 9.143, 0.704], [4.707, 1.744, 4.775], [9.339, 5.387, 6.207], [7.172, 5.35, 1.114], [1.549, 0.888, 2.036], [4.712, 9.56, 3.214], [4.866, 9.306, 7.706], [3.368, 3.739, 9.454], [0.087, 4.259, 8.388], [6.262, 3.049, 0.16], [1.773, 2.602, 4.049], [2.203, 10.084, 5.309]], "Si": [[4.911, 5.348, 2.957], [7.928, 6.736, 1.338], [9.057, 6.839, 8.999], [4.159, 7.822, 8.035], [1.213, 9.548, 2.075], [5.768, 0.431, 8.055], [5.671, 1.548, 0.42], [0.572, 9.746, 5.331], [3.611, 2.141, 9.148], [8.969, 4.464, 7.531], [8.786, 1.441, 7.226], [8.926, 8.716, 3.296], [4.124, 5.697, 5.924], [6.434, 6.183, 7.589], [10.115, 5.692, 2.986]], "Y": [[7.762, 6.028, 4.793], [1.411, 6.991, 0.532], [6.532, 0.308, 3.937], [8.382, 10.025, 0.191], [2.301, 4.632, 3.624], [9.897, 1.866, 3.565], [5.154, 4.924, 10.12], [1.101, 6.309, 6.572], [6.254, 2.786, 6.081], [3.641, 1.588, 2.714], [3.266, 8.314, 4.206], [7.415, 3.365, 2.185], [8.282, 8.954, 6.711]]}}, "structure_relaxed_by_dft": {"cubic_cell_side_angstrom": 10.253, "positions_angstrom": {"La": [[4.753, 8.678, 0.879], [2.764, 2.046, 6.151], [1.039, 9.608, 8.416], [0.459, 2.825, 10.047]], "N": [[4.728, 1.831, 7.863], [4.085, 6.127, 4.249], [1.0, 5.221, 1.807], [5.359, 6.791, 8.773], [2.426, 8.368, 2.073], [8.252, 3.03, 7.084], [9.82, 0.799, 5.88], [0.265, 8.425, 6.374], [3.979, 1.388, 0.399], [3.434, 7.123, 6.663], [8.921, 7.037, 2.778], [6.309, 0.303, 9.71], [5.624, 5.037, 6.559], [0.24, 9.399, 3.613], [7.086, 0.614, 6.909], [7.965, 5.65, 8.348], [9.481, 0.921, 8.721]], "O": [[0.834, 6.178, 4.288], [7.091, 8.055, 1.026], [2.135, 1.584, 8.59], [9.133, 4.507, 3.445], [8.543, 8.37, 8.8], [3.051, 8.091, 9.292], [6.372, 4.958, 3.552], [6.022, 1.383, 2.041], [7.668, 2.171, 4.133], [0.422, 6.927, 8.635], [9.256, 6.628, 0.323], [7.874, 8.614, 4.531], [2.838, 4.58, 5.966], [8.26, 9.956, 2.458], [4.72, 6.291, 1.622], [6.929, 7.279, 6.48], [4.182, 3.943, 2.534], [9.208, 2.264, 1.465], [0.303, 9.144, 0.711], [4.716, 1.769, 4.753], [9.304, 5.382, 6.152], [7.209, 5.343, 1.122], [1.535, 0.876, 2.038], [4.668, 9.557, 3.229], [4.834, 9.311, 7.739], [3.404, 3.761, 9.455], [0.123, 4.281, 8.276], [6.28, 3.046, 0.182], [1.798, 2.584, 4.03], [2.184, 10.08, 5.356]], "Si": [[4.917, 5.38, 2.978], [7.951, 6.739, 1.324], [9.062, 6.844, 8.982], [4.163, 7.802, 8.061], [1.214, 9.535, 2.069], [5.756, 0.438, 8.063], [5.675, 1.551, 0.433], [0.557, 9.726, 5.342], [3.601, 2.158, 9.166], [8.962, 4.465, 7.48], [8.765, 1.43, 7.225], [8.932, 8.728, 3.288], [4.113, 5.693, 5.947], [6.438, 6.185, 7.594], [10.142, 5.712, 2.985]], "Y": [[7.759, 6.097, 4.759], [1.406, 6.986, 0.528], [6.528, 0.322, 3.942], [8.373, 10.006, 0.191], [2.312, 4.625, 3.62], [9.922, 1.817, 3.556], [5.186, 4.92, 10.151], [1.082, 6.263, 6.572], [6.234, 2.803, 6.105], [3.629, 1.598, 2.712], [3.216, 8.302, 4.22], [7.425, 3.361, 2.211], [8.271, 8.95, 6.703]]}}, "run_times": ["a learned potential's quench at 7 K/ps in LAMMPS, 4 melts to a run, 4 runs (398 to 403 atoms): 3,595 to 3,731 s each on 4 vCPUs (AMD EPYC).", "a learned potential's quench of 6 small cells in LAMMPS (81 atoms): 271 s on 4 vCPUs (AMD EPYC).", "r²SCAN relaxation, 6 runs (79 to 81 atoms): 37 to 117 s each on 16 vCPUs (Intel Xeon).", "r²SCAN single point, 6 runs (79 to 81 atoms): 7 to 13 s each on 16 vCPUs (AMD EPYC, Intel Xeon).", "HSE06 single point, 6 runs (79 to 81 atoms): 31 to 40 s each on 16 vCPUs (Intel Xeon)."]}